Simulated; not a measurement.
{"formula": "Sc3CoIr2Sn3", "space_group": "P-62m", "property": "electron–phonon coupling and superconductivity", "method": {"name": "An attempt at harmonic phonons and their coupling to the electrons by linear response in r²SCAN, without spin–orbit coupling", "program": "dft", "known_error": "In our tests, several metals that have been made had an imaginary phonon in PBEsol, and of the 48 that didn't, three had one in r²SCAN."}, "notes": ["The run wasn't on the structure given, but on the one to which it relaxes again in r²SCAN without moments.", "The remaining notes are on the crystal's structure and ground state.", "r²SCAN can give a metal moments that are too large, or that the real one lacks, and can choose the wrong order."], "caution": "The crystal's structure or ground state is in some doubt; see the notes after the results.", "values": {"electron_phonon_coupling_lambda": null, "superconducting_temperature_K": null}, "structure": {"cell": {"a": 7.546, "c": 3.295}, "sites": [["Sc", "3f", 0.3948, 0, 0], ["Co", "1a", 0, 0, 0], ["Ir", "2d", "1/3", "2/3", 0.5], ["Sn", "3g", 0.7307, 0, 0.5]], "relaxed_in": "r²SCAN", "starting_structure": "a guess, made by putting other elements into another crystal's structure, and relaxing or resizing it with learned potentials"}, "ground_state": {"method": "r²SCAN", "program": "dft", "energy_above_hull_meV_per_atom": 0, "magnetic_order": "antiferromagnetic", "kind_of_order_is_decided_in_this_method": false}, "notes_on_the_results": {"notes": ["No value is given. The ground state has moments, which a run in PBEsol didn't keep, and this calculation is of the crystal without them.", "In r²SCAN it has an imaginary harmonic phonon, of 11.5i meV at q = (0.5, 0, 0.5) in the reciprocal axes of the cell that is given. The crystal may distort, or be held by its atoms' own motion, or the functional may be wrong. In that phonon, Co has 76% of the atoms' mean square displacement and Sn 22%. That displacement is 78% along c and 22% in the plane of a and b. Of the mean square motion between Co and its nearest neighbours (Sn), 15% is along the bonds and the rest across them.", "The remaining notes are on the crystal's structure and ground state.", "The magnetic order is undecided, since the lowest states are too close to rank with confidence."]}, "run_times": {"this_property": ["r²SCAN single point, 2 runs (9 atoms): 14 s (63 k-points) and 42 s (735 k-points) on 4 vCPUs (Intel Xeon).", "r²SCAN relaxation (9 atoms, 275 k-points, 6 steps): 42 s on 4 vCPUs (Intel Xeon).", "r²SCAN DFPT electron–phonon coupling with its ground state, Boltzmann resistivity and Eliashberg equations, stopped early after an imaginary phonon (9 atoms, 128 k-points, 16-point q-mesh): 2.5 min on 60 vCPUs (Intel Xeon).", "Together these used 2.6 vCPU-hours."]}}